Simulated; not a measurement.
{"material": "P4mm PbTiO₃(100) on F-43m CuI(110)", "family": "junctions of semiconductors and insulators", "design": {"substrate": "CuI", "film": "PbTiO3", "fit": 1}, "method": "One abrupt interface between two stoichiometric slabs in vacuum, at 0 K, with the film strained to the substrate. Indices are on the axes of each space group's standard setting. Each crystal was relaxed beforehand in r²SCAN+rVV10 in VASP. The learned potential PET-MAD ranked its faces and endings, and with D3 chose the arrangement, and but for magnetic metals and some other magnets set the film's thinning and inner displacements and each slab's far face, which DFT holds as they are. r²SCAN+rVV10 in our DFT code (PAW, 480 eV, dipole correction) relaxed up to 6 Å on each side of the interface, and the same atoms of each slab alone, for up to three pairs of endings. The values are those of the pair with the highest work of separation less the cost of its two cuts, which is the potential's less what the bare slabs gain in DFT. Band edges are those of the unstrained bulk crystals in HSE06, plus any spin–orbit shift from r²SCAN in VASP, lined up by the atoms' potentials in each slab's middle, and followed to the interface along any field there.", "check_against_measurements": {"summary": "The valence offsets were compared with published measurements on 103 pairs, whatever face was measured, and the conduction offsets on 40, many of them derived from measured gaps. They were 0.91 and 0.93 eV off (root mean square). Half of the valence offsets were within 0.38 eV, but 19 missed by over 1 eV, and the worst by 3.9 eV. Sorted afterwards, those with a face that is said to be made neutral by a partly filled plane, or with a warning of a field, did no better than predicting no change, and those with a gap of over 6 eV were about 1.2 eV off. The work and the dipole are unchecked. About a fifth of the library was added after this comparison: most of its magnets, ordered alloys and semimetals, every crystal of over 24 atoms, and those with Pr, Nd or a noble gas.", "properties": {"valence offset": {"bar": "missed, with a mean error in a change of 0.92 eV, against a bar of 0.35 and 1.76 for predicting no change", "least_change_taken_as_resolved": "0.95 eV"}, "conduction offset": {"bar": "missed, with a mean error in a change of 0.70 eV, against a bar of 0.35 and 1.42 for predicting no change", "least_change_taken_as_resolved": "0.95 eV"}}}, "known_limit": "Our DFT code often warns that a k-mesh, which is shifted off Γ, lacks the crystal's symmetry. For 107 bulk crystals with that warning, the HSE06 gaps were within 0.1 eV of VASP's. Its effect on the slabs is untested.", "warnings": ["Nothing tests how far the two crystals would react in time, or whether this interface could be grown. Other faces, endings or oxygen contents can give very different values."], "caution": "Some of these results are doubtful; see the notes after them.", "substrate": {"formula": "CuI", "space_group": "F-43m", "lattice_lengths_A": [5.985, 5.985, 5.985], "face": "(110)", "cells_in_the_ending": 1, "outer_planes_before_relaxing": "CuI, CuI at 2.1 Å", "on_the_relaxed_bare_face": "each element's outermost atom lies at a depth of 0.0 Å for I and 1.2 Å for Cu", "hse06_gap_eV": 2.56, "r2scan_rvv10_gap_without_spin_orbit_coupling_eV": 1.67, "spin_orbit_coupling_included": true, "bare_ionisation_energy_eV": 5.43, "bare_electron_affinity_eV": 2.88}, "film": {"formula": "PbTiO3", "space_group": "P4mm", "lattice_lengths_A": [3.895, 3.895, 4.133], "face": "(100)", "cells_in_the_ending": 1, "outer_planes_before_relaxing": "TiO₂, PbO at 1.9 Å", "on_the_relaxed_bare_face": "each element's outermost atom lies at a depth of 0.0 Å for O, 0.2 Å for Ti and 1.8 Å for Pb", "note": "The lattice lengths are the unstrained crystal's, and the bare levels the strained film's.", "hse06_gap_eV": 2.86, "r2scan_rvv10_gap_without_spin_orbit_coupling_eV": 2.0, "spin_orbit_coupling_included": true, "bare_ionisation_energy_eV": 6.02, "bare_electron_affinity_eV": 3.16}, "fit": "3 cells of PbTiO₃(100) on 2 of CuI(110), with [001] along [1-10], in 50.7 Å² and 111 atoms; the film is strained by +2.4% and +2.4% in the plane and −1.6% along its normal", "values": {"valence_offset_eV": -1.38, "conduction_offset_eV": -1.08, "work_of_separation_J_per_m2": 0.37, "shortest_distance_across_A": 2.12, "interface_dipole_eV": -0.79, "alignment": "staggered (type II), with the lower conduction edge in PbTiO₃ and the higher valence edge in CuI"}, "standard_errors": {"valence_offset_eV": 0.09, "conduction_offset_eV": 0.09, "interface_dipole_eV": 0.32, "shortest_distance_across_A": 0.13}, "definitions": {"valence_offset_eV": "The film's valence edge less the substrate's.", "conduction_offset_eV": "The film's conduction edge less the substrate's.", "work_of_separation_J_per_m2": "The energy to part the interface into two relaxed slabs, with the film still strained.", "shortest_distance_across_A": "The shortest distance between an atom of the substrate and one of the film.", "interface_dipole_eV": "How far joining raises the film's levels against the substrate's, from where a common vacuum level puts them.", "standard_errors": "Rough allowances for tied endings, a field in a slab, charge in r²SCAN's bands or a semimetal's gap on the k-mesh. They aren't statistical, and leave out the method's own error."}, "search": ["the learned potential PET-MAD, with D3's dispersion, relaxed 32 placings of 2 pairs of endings, and has a work of separation of 0.38 J/m² for this one", "CuI ends, before relaxing and in one cell of its face, in CuI, CuI at 2.1 Å", "PbTiO₃ ends, before relaxing and in one cell of its face, in TiO₂, PbO at 1.9 Å"], "other_endings": ["in the same DFT with PbTiO₃ ending in PbO, TiO₂ at 1.9 Å, which ranks 0.01 J/m² behind: valence offset −1.20 eV, conduction offset −0.90 eV, dipole −1.42 eV and work of separation 0.37 J/m², with a bare ionisation energy of 5.21 eV for PbTiO₃ and O–Cu nearest across (its joined cell's furthest atom, of Cu, moved 1.79 Å; less sure, for a rearranged joined cell and a rearranged bare slab)", "another pair of endings ties with the first, in this ranking or in the potential's alone, so its values could have come first"], "bonding": "shortest distance across 2.12 Å (O–Cu, the film's atom first); contacts within 1.17 times their covalent radii and 0.7 Å of both atoms' shortest: O–Cu 3.9 per nm² at 2.12 Å, Ti–I 3.9 per nm² at 2.98–3.16 Å", "structure": {"cell_A": [[4.232, 0.0, 0.0], [0.0, 11.97, 0.0], [0.0, 0.0, 50.4]], "symbols": "Cu I Cu I Cu I Cu I Cu I Cu I Cu I Cu I Cu I Cu I Cu I Cu I Cu I Cu I Cu I Cu I Cu I Cu I Pb O Ti O O Pb O Ti O O Pb O Ti O O Pb O Ti O O Pb O Ti O O Pb O Ti O O Pb O Ti O O Pb O Ti O O Pb O Ti O O Pb O Ti O O Pb O Ti O O Pb O Ti O O Pb O Ti O O Pb O Ti O O Pb O Ti O O", "substrate_atoms": 36, "positions_from_the_learned_potential_A": [[4.21, 0.67, 7.88], [2.1, 1.43, 6.69], [2.14, 2.72, 8.87], [0.01, 4.35, 9.0], [0.01, 11.93, 11.01], [2.12, 1.45, 11.13], [2.12, 2.99, 13.2], [0.0, 4.49, 13.2], [0.0, 0.0, 15.32], [2.12, 1.5, 15.32], [2.12, 2.99, 17.43], [0.0, 4.49, 17.43], [4.22, 11.83, 19.66], [2.1, 1.37, 19.47], [2.1, 2.84, 21.55], [0.0, 4.3, 21.56], [0.02, 0.72, 25.21], [2.06, 1.59, 23.78], [4.21, 6.65, 7.88], [2.1, 7.42, 6.69], [2.14, 8.7, 8.87], [0.01, 10.33, 9.0], [0.01, 5.94, 11.01], [2.12, 7.43, 11.13], [2.12, 8.98, 13.2], [0.0, 10.47, 13.2], [0.0, 5.99, 15.32], [2.12, 7.48, 15.32], [2.12, 8.98, 17.43], [0.0, 10.47, 17.43], [0.02, 5.99, 19.66], [2.12, 7.48, 19.51], [1.89, 8.94, 21.7], [4.08, 10.46, 21.8], [0.42, 6.81, 22.17], [2.5, 7.21, 23.6], [3.94, 8.93, 43.68], [2.59, 10.85, 43.71], [2.17, 10.88, 41.89], [0.4, 10.82, 41.89], [2.54, 8.86, 41.86], [4.1, 8.94, 39.9], [2.57, 10.83, 39.92], [2.17, 10.95, 38.02], [0.41, 10.81, 38.02], [2.51, 8.84, 38.02], [4.12, 8.97, 36.1], [2.56, 10.82, 36.11], [2.17, 10.95, 34.19], [0.41, 10.81, 34.19], [2.51, 8.84, 34.19], [4.12, 8.97, 32.27], [2.56, 10.82, 32.27], [2.17, 10.93, 30.4], [0.41, 10.84, 30.39], [2.54, 8.84, 30.35], [4.13, 8.88, 28.44], [2.51, 10.81, 28.47], [2.22, 10.89, 26.67], [0.47, 10.98, 26.4], [2.47, 8.9, 26.54], [3.94, 0.95, 43.68], [2.59, 2.87, 43.71], [2.17, 2.9, 41.89], [0.4, 2.84, 41.89], [2.54, 0.88, 41.86], [4.1, 0.96, 39.9], [2.57, 2.85, 39.92], [2.17, 2.97, 38.02], [0.41, 2.83, 38.02], [2.51, 0.86, 38.02], [4.12, 0.99, 36.1], [2.56, 2.84, 36.11], [2.17, 2.97, 34.19], [0.41, 2.83, 34.19], [2.51, 0.86, 34.19], [4.12, 0.99, 32.27], [2.56, 2.84, 32.27], [2.18, 2.99, 30.37], [0.42, 2.89, 30.37], [2.51, 0.86, 30.37], [4.18, 1.0, 28.46], [2.55, 2.85, 28.45], [2.2, 2.95, 26.6], [0.44, 2.82, 26.58], [2.63, 0.81, 26.61], [3.94, 4.94, 43.68], [2.59, 6.86, 43.71], [2.17, 6.89, 41.89], [0.4, 6.83, 41.89], [2.54, 4.87, 41.86], [4.1, 4.95, 39.9], [2.57, 6.84, 39.92], [2.17, 6.96, 38.02], [0.41, 6.82, 38.02], [2.51, 4.85, 38.02], [4.12, 4.98, 36.1], [2.56, 6.83, 36.11], [2.17, 6.96, 34.19], [0.41, 6.82, 34.19], [2.51, 4.85, 34.19], [4.12, 4.98, 32.27], [2.56, 6.83, 32.27], [2.18, 6.91, 30.37], [0.43, 6.89, 30.34], [2.5, 4.88, 30.37], [4.19, 4.94, 28.18], [2.56, 6.87, 28.41], [2.17, 7.01, 26.58], [0.44, 6.9, 26.58], [2.47, 4.81, 26.51]], "relaxed_positions_A": [[4.21, 0.67, 7.88], [2.1, 1.43, 6.69], [2.14, 2.72, 8.87], [0.01, 4.35, 9.0], [0.01, 11.93, 11.01], [2.12, 1.45, 11.13], [2.12, 2.99, 13.2], [0.0, 4.49, 13.2], [0.0, 0.0, 15.32], [2.12, 1.5, 15.32], [2.12, 2.99, 17.43], [0.0, 4.49, 17.43], [4.22, 11.83, 19.66], [2.1, 1.36, 19.47], [2.1, 2.84, 21.54], [0.0, 4.3, 21.58], [-0.03, 0.7, 25.18], [2.03, 1.57, 23.77], [4.21, 6.65, 7.88], [2.1, 7.42, 6.69], [2.14, 8.7, 8.87], [0.01, 10.33, 9.0], [0.01, 5.94, 11.01], [2.12, 7.43, 11.13], [2.12, 8.98, 13.2], [0.0, 10.47, 13.2], [0.0, 5.99, 15.32], [2.12, 7.48, 15.32], [2.12, 8.98, 17.43], [0.0, 10.47, 17.43], [0.02, 5.99, 19.66], [2.12, 7.48, 19.52], [1.91, 8.93, 21.7], [4.09, 10.44, 21.81], [0.42, 6.81, 22.17], [2.5, 7.19, 23.62], [3.94, 8.94, 43.68], [2.59, 10.86, 43.71], [2.17, 10.88, 41.89], [0.4, 10.83, 41.88], [2.54, 8.86, 41.85], [4.1, 8.95, 39.89], [2.57, 10.84, 39.92], [2.18, 10.95, 38.02], [0.42, 10.81, 38.02], [2.52, 8.85, 38.02], [4.12, 8.98, 36.1], [2.56, 10.83, 36.1], [2.18, 10.95, 34.18], [0.42, 10.81, 34.19], [2.52, 8.85, 34.18], [4.12, 8.98, 32.27], [2.56, 10.83, 32.27], [2.17, 10.93, 30.39], [0.41, 10.85, 30.38], [2.53, 8.85, 30.35], [4.14, 8.88, 28.42], [2.51, 10.82, 28.46], [2.22, 10.9, 26.65], [0.48, 11.0, 26.38], [2.48, 8.9, 26.55], [3.94, 0.96, 43.68], [2.59, 2.88, 43.71], [2.17, 2.9, 41.89], [0.4, 2.85, 41.88], [2.54, 0.88, 41.85], [4.1, 0.97, 39.89], [2.57, 2.86, 39.92], [2.18, 2.97, 38.02], [0.42, 2.83, 38.02], [2.52, 0.87, 38.02], [4.12, 1.0, 36.1], [2.56, 2.85, 36.1], [2.18, 2.97, 34.18], [0.42, 2.83, 34.19], [2.52, 0.87, 34.18], [4.12, 1.0, 32.27], [2.56, 2.85, 32.27], [2.18, 2.99, 30.37], [0.42, 2.9, 30.36], [2.52, 0.87, 30.36], [4.18, 0.99, 28.45], [2.56, 2.86, 28.44], [2.2, 2.97, 26.6], [0.45, 2.85, 26.6], [2.65, 0.82, 26.63], [3.94, 4.95, 43.68], [2.59, 6.87, 43.71], [2.17, 6.89, 41.89], [0.4, 6.84, 41.88], [2.54, 4.87, 41.85], [4.1, 4.96, 39.89], [2.57, 6.85, 39.92], [2.18, 6.96, 38.02], [0.42, 6.82, 38.02], [2.52, 4.86, 38.02], [4.12, 4.99, 36.1], [2.56, 6.84, 36.1], [2.18, 6.96, 34.18], [0.42, 6.82, 34.19], [2.52, 4.86, 34.18], [4.12, 4.99, 32.27], [2.56, 6.84, 32.27], [2.18, 6.92, 30.36], [0.43, 6.9, 30.33], [2.5, 4.89, 30.36], [4.19, 4.95, 28.2], [2.56, 6.88, 28.41], [2.18, 7.02, 26.58], [0.44, 6.91, 26.58], [2.47, 4.83, 26.51]], "largest_force_eV_per_A": 0.053}, "notes_on_the_results": {"warnings": ["The joined cell has rearranged, moving an atom of Cu in CuI by 1.9 Å, and another search could end elsewhere.", "Alone, the slab of CuI has rearranged, moving an atom of Cu by 1.3 Å, much as in the joined cell. Its bare levels are that slab's, and the work is measured against it."]}, "run_times": ["structure search with the learned potential PET-MAD and D3 (111 atoms): 304 s on 16 vCPUs (AMD EPYC).", "r²SCAN+rVV10 potentials and edges of a bulk crystal in our DFT code, 2 runs (2 to 5 atoms): 4 to 13 s each on 16 vCPUs (AMD EPYC, Intel Xeon).", "HSE06 band edges of a bulk crystal in our DFT code, 2 runs (2 to 5 atoms): 7 to 10 s each on 16 vCPUs (AMD EPYC).", "r²SCAN+rVV10 relaxation of a slab in our DFT code, 5 runs (36 to 111 atoms): 35 to 395 s each on 16 vCPUs (AMD EPYC, Intel Xeon).", "r²SCAN+rVV10 single point of a slab in our DFT code, 5 runs (36 to 111 atoms): 28 to 205 s each on 16 vCPUs (Intel Xeon)."]}